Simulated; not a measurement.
{"material": "Pnma YAlO₃(001) on F-43m GaP(110)", "family": "junctions of semiconductors and insulators", "design": {"substrate": "GaP", "film": "YAlO3", "fit": 1}, "method": "One abrupt interface between two stoichiometric slabs in vacuum, at 0 K, with the film strained to the substrate. Indices are on the axes of each space group's standard setting. Each crystal was relaxed beforehand in r²SCAN+rVV10 in VASP. The learned potential PET-MAD ranked its faces and endings, and with D3 chose the arrangement, and but for magnetic metals and some other magnets set the film's thinning and inner displacements and each slab's far face, which DFT holds as they are. r²SCAN+rVV10 in our DFT code (PAW, 480 eV, dipole correction) relaxed up to 6 Å on each side of the interface, and the same atoms of each slab alone, for up to three pairs of endings. The values are those of the pair with the highest work of separation less the cost of its two cuts, which is the potential's less what the bare slabs gain in DFT. Band edges are those of the unstrained bulk crystals in HSE06, plus any spin–orbit shift from r²SCAN in VASP, lined up by the atoms' potentials in each slab's middle, and followed to the interface along any field there.", "check_against_measurements": {"summary": "The valence offsets were compared with published measurements on 103 pairs, whatever face was measured, and the conduction offsets on 40, many of them derived from measured gaps. They were 0.91 and 0.93 eV off (root mean square). Half of the valence offsets were within 0.38 eV, but 19 missed by over 1 eV, and the worst by 3.9 eV. Sorted afterwards, those with a face that is said to be made neutral by a partly filled plane, or with a warning of a field, did no better than predicting no change, and those with a gap of over 6 eV were about 1.2 eV off. The work and the dipole are unchecked. About a fifth of the library was added after this comparison: most of its magnets, ordered alloys and semimetals, every crystal of over 24 atoms, and those with Pr, Nd or a noble gas.", "properties": {"valence offset": {"bar": "missed, with a mean error in a change of 0.92 eV, against a bar of 0.35 and 1.76 for predicting no change", "least_change_taken_as_resolved": "0.95 eV"}, "conduction offset": {"bar": "missed, with a mean error in a change of 0.70 eV, against a bar of 0.35 and 1.42 for predicting no change", "least_change_taken_as_resolved": "0.95 eV"}}}, "known_limit": "Our DFT code often warns that a k-mesh, which is shifted off Γ, lacks the crystal's symmetry. For 107 bulk crystals with that warning, the HSE06 gaps were within 0.1 eV of VASP's. Its effect on the slabs is untested.", "warnings": ["Nothing tests how far the two crystals would react in time, or whether this interface could be grown. Other faces, endings or oxygen contents can give very different values."], "substrate": {"formula": "GaP", "space_group": "F-43m", "lattice_lengths_A": [5.434, 5.434, 5.434], "face": "(110)", "cells_in_the_ending": 1, "outer_planes_before_relaxing": "GaP, GaP at 1.9 Å", "on_the_relaxed_bare_face": "each element's outermost atom lies at a depth of 0.0 Å for P and 0.6 Å for Ga", "hse06_gap_eV": 2.21, "r2scan_rvv10_gap_without_spin_orbit_coupling_eV": 1.79, "spin_orbit_coupling_included": true, "bare_ionisation_energy_eV": 5.75, "bare_electron_affinity_eV": 3.54}, "film": {"formula": "YAlO3", "space_group": "Pnma", "lattice_lengths_A": [5.308, 7.359, 5.168], "face": "(001)", "cells_in_the_ending": 1, "outer_planes_before_relaxing": "O₂, O at 0.6 Å, Y₂Al₂ at 1.1 Å, O at 1.5 Å", "on_the_relaxed_bare_face": "each element's outermost atom lies at a depth of 0.0 Å for O, 0.7 Å for Y and 1.0 Å for Al", "note": "The lattice lengths are the unstrained crystal's, and the bare levels the strained film's.", "hse06_gap_eV": 7.36, "r2scan_rvv10_gap_without_spin_orbit_coupling_eV": 6.24, "spin_orbit_coupling_included": true, "bare_ionisation_energy_eV": 7.44, "bare_electron_affinity_eV": 0.09}, "fit": "1 cell of YAlO₃(001) on 2 of GaP(110), with [100] along [001], in 41.8 Å² and 110 atoms; the film is strained by +4.4% and +2.4% in the plane and −2.2% along its normal", "values": {"valence_offset_eV": -3.52, "conduction_offset_eV": 1.62, "work_of_separation_J_per_m2": 1.67, "shortest_distance_across_A": 1.97, "interface_dipole_eV": -1.83, "alignment": "straddling (type I), with the lower conduction edge in GaP and the higher valence edge in GaP"}, "standard_errors": {}, "definitions": {"valence_offset_eV": "The film's valence edge less the substrate's.", "conduction_offset_eV": "The film's conduction edge less the substrate's.", "work_of_separation_J_per_m2": "The energy to part the interface into two relaxed slabs, with the film still strained.", "shortest_distance_across_A": "The shortest distance between an atom of the substrate and one of the film.", "interface_dipole_eV": "How far joining raises the film's levels against the substrate's, from where a common vacuum level puts them."}, "search": ["the learned potential PET-MAD, with D3's dispersion, relaxed 32 placings of 2 pairs of endings, and has a work of separation of 1.61 J/m² for this one", "GaP ends, before relaxing and in one cell of its face, in GaP, GaP at 1.9 Å", "YAlO₃ ends, before relaxing and in one cell of its face, in O₂, O at 0.6 Å, Y₂Al₂ at 1.1 Å, O at 1.5 Å"], "other_endings": ["in the same DFT with YAlO₃ ending in O, O at 0.5 Å, O at 1.1 Å, Y₂Al₂ at 1.5 Å (the cut goes through a plane of O₂, and leaves it partly filled, with O), which ranks 0.19 J/m² behind: valence offset −3.47 eV, conduction offset +1.68 eV, dipole −1.76 eV and work of separation 1.67 J/m², with a bare ionisation energy of 7.45 eV for YAlO₃ and O–Ga nearest across (its joined cell's furthest atom, of O, moved 2.41 Å; less sure, for a rearranged joined cell and a rearranged bare slab)"], "bonding": "shortest distance across 1.97 Å (O–Ga, the film's atom first); contacts within 1.17 times their covalent radii and 0.7 Å of both atoms' shortest: O–Ga 4.8 per nm² at 1.97 Å, Y–P 4.8 per nm² at 2.93–2.99 Å", "structure": {"cell_A": [[0.0, 5.434, 0.0], [-7.685, 0.0, 0.0], [0.0, 0.0, 50.4]], "symbols": "Ga P Ga P Ga P Ga P Ga P Ga P Ga P Ga P Ga P Ga P Ga P Ga P Ga P Ga P Ga P Ga P Ga P Ga P Ga P Ga P O O O Y Al Al Y O O O O O O Y Al Al Y O O O O O O Y Al Al Y O O O O O O Y Al Al Y O O O O O O Y Al Al Y O O O O O O Y Al Al Y O O O O O O Y Al Al Y O O O", "substrate_atoms": 40, "positions_from_the_learned_potential_A": [[-1.93, 2.34, 7.76], [-3.85, 1.2, 7.16], [-3.84, 0.0, 9.21], [-1.92, 4.08, 9.3], [-1.92, 2.7, 11.23], [-3.84, 1.34, 11.19], [-3.84, 0.0, 13.12], [-1.92, 4.08, 13.12], [-1.92, 2.72, 15.05], [-3.84, 1.36, 15.05], [-3.84, 0.0, 16.97], [-1.92, 4.08, 16.97], [-1.92, 2.72, 18.89], [-3.84, 1.36, 18.89], [-3.85, 5.42, 20.8], [-1.92, 4.07, 20.8], [-1.93, 2.74, 22.74], [-3.84, 1.37, 22.7], [-3.85, 5.36, 24.51], [-1.93, 3.97, 24.73], [-5.77, 2.34, 7.76], [-0.01, 1.2, 7.16], [-0.0, 0.0, 9.21], [-5.77, 4.08, 9.3], [-5.76, 2.7, 11.23], [-0.0, 1.34, 11.19], [0.0, 0.0, 13.12], [-5.76, 4.08, 13.12], [-5.76, 2.72, 15.05], [0.0, 1.36, 15.05], [0.0, 0.0, 16.97], [-5.76, 4.08, 16.97], [-5.76, 2.72, 18.89], [0.0, 1.36, 18.89], [-7.68, 5.43, 20.8], [-5.77, 4.06, 20.82], [-5.77, 2.72, 22.76], [-0.01, 1.37, 22.7], [-7.68, 5.36, 24.51], [-5.77, 3.98, 24.74], [-0.17, 3.6, 43.24], [-3.69, 3.6, 43.24], [-5.77, 5.18, 42.58], [-1.93, 2.5, 42.49], [-3.88, 5.14, 42.26], [-7.66, 5.14, 42.27], [-5.77, 2.91, 42.42], [-1.93, 0.09, 42.13], [-7.39, 1.44, 41.44], [-4.16, 1.44, 41.44], [-7.4, 4.18, 40.74], [-4.15, 4.18, 40.74], [-1.93, 2.72, 40.3], [-5.77, 0.18, 39.99], [-3.85, 2.55, 39.86], [-0.01, 2.55, 39.86], [-1.93, 4.96, 39.75], [-5.77, 2.4, 39.45], [-0.37, 0.96, 38.84], [-3.48, 0.96, 38.83], [-0.38, 3.65, 38.32], [-3.48, 3.65, 38.32], [-5.77, 5.13, 37.76], [-1.93, 2.23, 37.43], [-3.85, 5.27, 37.33], [-0.01, 5.27, 37.33], [-5.77, 2.87, 37.23], [-1.92, 5.4, 36.9], [-7.33, 1.44, 36.3], [-4.21, 1.43, 36.3], [-7.33, 4.16, 35.83], [-4.21, 4.15, 35.84], [-1.92, 2.68, 35.24], [-5.77, 0.15, 34.9], [-3.85, 2.55, 34.8], [-0.01, 2.55, 34.81], [-1.93, 4.95, 34.7], [-5.77, 2.42, 34.37], [-0.37, 0.94, 33.78], [-3.49, 0.95, 33.77], [-0.37, 3.66, 33.31], [-3.49, 3.67, 33.31], [-5.77, 5.13, 32.71], [-1.93, 2.23, 32.38], [-3.85, 5.27, 32.28], [-0.01, 5.27, 32.28], [-5.77, 2.87, 32.18], [-1.92, 5.4, 31.85], [-7.34, 1.46, 31.3], [-4.2, 1.46, 31.3], [-7.38, 4.14, 30.73], [-4.17, 4.14, 30.74], [-1.93, 2.68, 30.07], [-5.77, 0.16, 29.92], [-3.88, 2.51, 29.71], [-7.67, 2.51, 29.72], [-1.93, 4.94, 29.68], [-5.77, 2.39, 29.36], [-0.21, 0.85, 28.87], [-3.65, 0.85, 28.87], [-0.18, 3.41, 28.0], [-3.67, 3.42, 28.0], [-5.77, 5.21, 27.69], [-1.93, 2.1, 27.05], [-3.85, 5.17, 27.44], [-0.01, 5.16, 27.44], [-5.78, 2.22, 27.08], [-1.93, 5.28, 27.35], [-7.59, 1.03, 26.15], [-3.95, 1.03, 26.15]], "relaxed_positions_A": [[-1.93, 2.34, 7.76], [-3.85, 1.2, 7.16], [-3.84, 0.0, 9.21], [-1.92, 4.08, 9.3], [-1.92, 2.7, 11.23], [-3.84, 1.34, 11.19], [-3.84, 0.0, 13.12], [-1.92, 4.08, 13.12], [-1.92, 2.72, 15.05], [-3.84, 1.36, 15.05], [-3.84, 0.0, 16.97], [-1.92, 4.08, 16.97], [-1.92, 2.72, 18.89], [-3.84, 1.36, 18.89], [-3.85, 5.43, 20.8], [-1.92, 4.07, 20.81], [-1.92, 2.75, 22.76], [-3.84, 1.37, 22.71], [-3.85, 5.37, 24.53], [-1.92, 3.97, 24.75], [-5.77, 2.34, 7.76], [-0.01, 1.2, 7.16], [-0.0, 0.0, 9.21], [-5.77, 4.08, 9.3], [-5.76, 2.7, 11.23], [-0.0, 1.34, 11.19], [0.0, 0.0, 13.12], [-5.76, 4.08, 13.12], [-5.76, 2.72, 15.05], [0.0, 1.36, 15.05], [0.0, 0.0, 16.97], [-5.76, 4.08, 16.97], [-5.76, 2.72, 18.89], [0.0, 1.36, 18.89], [-7.68, 5.43, 20.8], [-5.77, 4.07, 20.82], [-5.77, 2.73, 22.77], [-0.01, 1.37, 22.71], [-7.68, 5.37, 24.53], [-5.77, 3.98, 24.77], [-0.16, 3.6, 43.25], [-3.69, 3.6, 43.25], [-5.77, 5.17, 42.6], [-1.93, 2.49, 42.5], [-3.88, 5.13, 42.28], [-7.66, 5.13, 42.28], [-5.77, 2.91, 42.43], [-1.93, 0.08, 42.14], [-7.39, 1.43, 41.45], [-4.16, 1.43, 41.45], [-7.4, 4.18, 40.75], [-4.14, 4.18, 40.75], [-1.93, 2.72, 40.31], [-5.77, 0.18, 40.01], [-3.84, 2.54, 39.87], [-0.01, 2.54, 39.87], [-1.93, 4.96, 39.76], [-5.77, 2.39, 39.46], [-0.37, 0.95, 38.85], [-3.48, 0.95, 38.85], [-0.38, 3.64, 38.33], [-3.48, 3.64, 38.33], [-5.77, 5.13, 37.77], [-1.93, 2.22, 37.44], [-3.85, 5.26, 37.34], [-0.01, 5.26, 37.34], [-5.77, 2.86, 37.24], [-1.92, 5.4, 36.91], [-7.33, 1.43, 36.32], [-4.21, 1.43, 36.31], [-7.33, 4.15, 35.84], [-4.21, 4.14, 35.85], [-1.92, 2.68, 35.25], [-5.77, 0.15, 34.92], [-3.85, 2.54, 34.82], [-0.01, 2.54, 34.82], [-1.92, 4.94, 34.72], [-5.77, 2.41, 34.39], [-0.36, 0.94, 33.79], [-3.49, 0.94, 33.79], [-0.36, 3.65, 33.32], [-3.49, 3.66, 33.32], [-5.77, 5.13, 32.72], [-1.93, 2.22, 32.39], [-3.85, 5.26, 32.29], [-0.01, 5.26, 32.29], [-5.77, 2.86, 32.19], [-1.92, 5.4, 31.86], [-7.35, 1.45, 31.32], [-4.19, 1.45, 31.32], [-7.37, 4.13, 30.76], [-4.17, 4.13, 30.76], [-1.93, 2.68, 30.1], [-5.77, 0.15, 29.93], [-3.88, 2.51, 29.74], [-7.66, 2.51, 29.74], [-1.93, 4.93, 29.69], [-5.77, 2.39, 29.38], [-0.21, 0.85, 28.89], [-3.65, 0.85, 28.89], [-0.19, 3.43, 28.04], [-3.66, 3.43, 28.04], [-5.77, 5.23, 27.7], [-1.93, 2.1, 27.08], [-3.84, 5.17, 27.46], [-0.01, 5.17, 27.46], [-5.77, 2.2, 27.1], [-1.93, 5.28, 27.37], [-7.6, 1.04, 26.17], [-3.94, 1.04, 26.17]], "largest_force_eV_per_A": 0.043}, "notes_on_the_results": {"warnings": ["In the slab of YAlO₃, the elements' potentials have shifted from the bulk's by amounts that differ by 0.27 eV, and their mean places its edges."]}, "run_times": ["structure search with the learned potential PET-MAD and D3 (110 atoms): 412 s on 16 vCPUs (AMD EPYC).", "r²SCAN+rVV10 potentials and edges of a bulk crystal in our DFT code, 2 runs (2 to 20 atoms): 3 to 11 s each on 16 vCPUs (AMD EPYC).", "HSE06 band edges of a bulk crystal in our DFT code, 2 runs (2 to 20 atoms): 8 s each on 16 vCPUs (AMD EPYC, Intel Xeon).", "r²SCAN+rVV10 relaxation of a slab in our DFT code, 5 runs (40 to 110 atoms): 38 to 312 s each on 16 vCPUs (AMD EPYC, Intel Xeon).", "r²SCAN+rVV10 single point of a slab in our DFT code, 5 runs (40 to 110 atoms): 26 to 106 s each on 16 vCPUs (AMD EPYC, Intel Xeon)."]}